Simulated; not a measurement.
{"property": "binding of a point defect to a dislocation", "host": "Mo", "host_structure": "bcc", "dislocation": "⟨100⟩ edge dislocation", "burgers_vector": "⟨100⟩, 3.13 Å long", "line": "⟨011⟩", "glide_plane": "{011}", "defect": "Sc in place of Mo", "series": ["Substitutes for Mo, and its vacancy, at the ⟨100⟩ edge dislocation in Mo, by defect", "Sc in place of Mo at the dislocations of Mo, by dislocation", "Substitutional Sc at the ⟨100⟩ edge dislocation in bcc elements, by host"], "definition": "The defect's energy in the perfect crystal less that at its best place found at the core, each over the same cell without it, so that a positive value means attraction. The defect is defined by the atoms added and removed, and may take any shape.", "cell": "A periodic cell of 588 atoms, 8.9 Å long along the line, has two straight dislocations of opposite sign. Each lies 20 Å from the nearest other, and the cell was strained to cancel its mean normal stresses across the line, which leaves shear stresses of up to 0.5 GPa. One dislocation takes the defect.", "method": "Plane-wave PAW DFT in our DFT code, at 0 K, with no vibrations or spin–orbit coupling. Every run has a cutoff of 330 eV (the middle of its fade, and below the program's default for many elements) and Gaussian smearing of 0.25 eV. PBEsol relaxed the structures, at its own lattice. The values in r²SCAN and RPBE are single points on those, scaled to each one's own volume. Each supercell's energy follows our DFT code's search for lower electronic states, magnetic ones included. The reference is a perfect supercell of 252 atoms with the same length along the line. Forces are under 0.02 eV/Å, with the atoms over 11 Å across the line from the defect held, on a 1×1×2 k-mesh that is shifted by a quarter step. Half-shifted meshes of 2×2×7 and 3×3×7 in the two cells, run from the same moments with no new search, change PBEsol's binding by +0.08 eV, which is added to each method's value. They also decide between places within 0.08 eV.", "search": "At the core the learned potential PET-MAD made 47 relaxations, from unlike sites and from random leaps. DFT relaxed 4 structures: the lowest of those and some sites picked for their strain or bonding. The perfect crystal was searched likewise, with 1 in DFT.", "known_errors": "This kind of calculation narrowly missed its check against measurements. r²SCAN gave 9 of 13 bindings within a factor of 1.5 (median error 18%), while H in Al, N in Fe, O in Ta and Ag in Al were 36 to 70% too weak. Differences between like cases had 13 of 16 signs right, but a median error of 53%, where 50% was allowed. That covers only the hosts Al, Fe, Ni, Cu, Ag, Ta and W. In a test with embedded-atom potentials, this cell bound a vacancy 3% more strongly in W and 0% more strongly in Fe than a cell over twice as wide. In 5 DFT repeats, a line at least half as long again changed the binding by 0.015 eV (3%) on average. In 11 random cases, a search twice as wide and from another seed changed none by over 0.03 eV (3%). On nine bindings in Al, Cu, Mo and W, eight of them in smaller cells, r²SCAN in VASP differed by 0.012 eV (2%) on average, and by at most 0.035 eV (9%). On 27 in Al, Nb and Ta it differed by 0.029 eV (4%) on average, and most for Fe, whose moments differed too: by 0.12 eV (14%) in Ta, and by 0.23 eV in Nb, where our DFT code found no binding. In 58 tests of r²SCAN, PBEsol and RPBE on small cells, these settings gave forces within 0.5% of those at 600 eV with the default cores.", "binding_energy_eV": {"PBEsol": 1.11, "r²SCAN": 1.21, "RPBE": 1.12}, "agreement": "All find attraction. They span 0.10 eV, or 9% of their mean size.", "by_place": {"about": "PBEsol's binding at each unlike place that it relaxed, on the relaxations' mesh, plus the finer meshes' change of the best place's binding. So the other rows can be 0.1 eV off.", "columns": ["x from the core's middle (Å)", "y", "the clean site's volume (% over the crystal's)", "nearest atoms", "binding (eV)"], "rows": [[0.8, 1.0, 23.7, "6 Mo at 2.57–3.21 Å", 1.11], [-0.8, 1.0, 21.1, "7 Mo at 2.57–3.18 Å", 0.87], [3.9, -14.6, -0.3, "14 Mo at 2.74–3.14 Å", -0.03, "between the dislocations"], [0.7, -1.1, -6.2, "11 Mo at 2.64–3.26 Å", -0.41]]}, "structures_in_PBEsol": {"about": "Of the main states. Atoms are given in Å from the guest, with z along the line, and at the core y normal to {011}. The crystal's nearest neighbours are 2.71 Å apart. A Löwdin charge depends on its basis, and suits only a comparison of the two places.", "clean_core": {"atoms_unlike_the_crystal's_by_common_neighbour_analysis_in_4.43_ang_of_line": {"other": 12}}, "at_the_core": {"ang_from_the_core's_middle": 1.3, "side": "away from the extra half-plane (stretched)", "clean_site's_Voronoi_volume_percent_over_the_crystal's": 23.7, "nearest_atoms": "6 Mo at 2.57–3.21 Å", "ang_off_its_site": 0.65, "host_atoms_that_moved_over_0.3_bonds": 0, "Lowdin_charge_e": 0.32, "moment_added_to_the_cell_muB": 0.0, "atoms": ["Sc 0.00 0.00 0.00", "Mo 0.02 -2.57 0.00", "Mo -1.78 2.26 0.00", "Mo 1.85 2.24 0.00", "Mo 0.10 2.15 -2.20", "Mo 0.10 2.15 2.21", "Mo 2.30 0.14 -2.24", "Mo 2.30 0.14 2.24", "Mo -2.26 0.22 2.28", "Mo -2.26 0.22 -2.29", "Mo -1.38 -2.19 2.20", "Mo -1.38 -2.19 -2.20", "Mo 1.37 -2.21 2.22", "Mo 1.37 -2.21 -2.22", "Mo -2.76 -2.03 0.00", "Mo 2.79 -2.08 0.00", "Mo -3.83 0.28 0.00", "Mo 3.88 0.23 0.00"]}, "in_the_perfect_crystal": {"nearest_atoms": "14 Mo at 2.76–3.13 Å", "ang_off_its_site": 0.0, "host_atoms_that_moved_over_0.3_bonds": 0, "Lowdin_charge_e": 0.14, "moment_added_to_the_cell_muB": 0.0, "atoms": ["Sc 0.00 0.00 0.00", "Mo -1.59 0.00 -2.25", "Mo 1.59 0.00 -2.25", "Mo -1.59 -2.25 0.00", "Mo 1.59 0.00 2.25", "Mo 1.59 2.25 0.00", "Mo 1.59 -2.25 0.00", "Mo -1.59 0.00 2.25", "Mo -1.59 2.25 0.00", "Mo 0.00 -2.21 -2.21", "Mo 0.00 2.22 2.21", "Mo 0.00 2.22 -2.21", "Mo 0.00 -2.22 2.21", "Mo -3.13 0.00 0.00", "Mo 3.13 0.00 0.00"]}}, "run_times": ["PBEsol relaxation of the host alone in the dipole's cell, with a search for lower electronic states, in our DFT code (588 atoms): 166 s on one H200.", "a search of a defect's sites and shapes, with the learned potential PET-MAD, 2 runs (252 to 588 atoms): 98 to 186 s each on 16 vCPUs (AMD EPYC, Intel Xeon).", "PBEsol relaxation of the defect in the dipole's cell, with a search for lower electronic states, in our DFT code, 4 runs (588 atoms): 179 to 194 s each on one H100.", "PBEsol single point of the host alone in the dipole's cell, on a finer mesh, in our DFT code (588 atoms): 70 s on one H200.", "PBEsol single point of the defect in the dipole's cell, on a finer mesh, in our DFT code (588 atoms): 98 s on one H100.", "r²SCAN single point of the defect in the dipole's cell, with a search for lower electronic states, in our DFT code (588 atoms): 285 s on one H100.", "r²SCAN single point of the host alone in the dipole's cell, with a search for lower electronic states, in our DFT code (588 atoms): 254 s on one H200.", "RPBE single point of the defect in the dipole's cell, with a search for lower electronic states, in our DFT code (588 atoms): 153 s on one H100.", "RPBE single point of the host alone in the dipole's cell, with a search for lower electronic states, in our DFT code (588 atoms): 136 s on one H200.", "PBEsol relaxation of the host alone in the perfect supercell, with a search for lower electronic states, in our DFT code (252 atoms): 1,207 s on 16 vCPUs (AMD EPYC).", "PBEsol relaxation of the defect in the perfect supercell, with a search for lower electronic states, in our DFT code (252 atoms): 37 s on one H100.", "PBEsol single point of the host alone in the perfect supercell, on a finer mesh, in our DFT code (252 atoms): 23 s on one H200.", "PBEsol single point of the defect in the perfect supercell, on a finer mesh, in our DFT code (252 atoms): 32 s on one H100.", "r²SCAN single point of the defect in the perfect supercell, with a search for lower electronic states, in our DFT code (252 atoms): 56 s on one H100.", "r²SCAN single point of the host alone in the perfect supercell, with a search for lower electronic states, in our DFT code (252 atoms): 2,073 s on 16 vCPUs (AMD EPYC).", "RPBE single point of the defect in the perfect supercell, with a search for lower electronic states, in our DFT code (252 atoms): 34 s on one H100.", "RPBE single point of the host alone in the perfect supercell, with a search for lower electronic states, in our DFT code (252 atoms): 1,298 s on 16 vCPUs (AMD EPYC)."]}